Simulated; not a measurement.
{"series": "Solutes and the host's own atoms diffusing along the Σ17 (530)[001] symmetric tilt boundary of Mo (bcc)", "what_changes": "the moving element", "about": "These values are gathered from the members' own records, and the series may have further members that aren't given here. A pair of members is compared in the methods that have both. The methods disagree on it if two put it in opposite orders, each by more than any stated margin, and it's otherwise too close to tell if one is within that margin. Signs are counted likewise. A percentage is null where the mean size is within the margin. Agreement between methods doesn't show that they're right.", "quantities": [{"quantity": "activation energy in the easiest direction, in eV", "methods_and_checks": [{"for": ["H", "B", "C", "N", "O", "F", "Mg", "Al", "Si", "P", "S", "Cl", "Ti", "Ni", "Cu", "Zn", "Nb", "Mo's own atoms", "Ru", "Sn", "Ta", "W", "Re"], "about": "r²SCAN forms and saddles in the DFT code, from a learned potential's search, with the other methods as single points on those structures, scaled to their own lattices. They're at 0 K, with one defect in a small periodic cell. Each activation energy counts from the lowest state in its own cell, so a boundary that binds the mover can have a higher one than the crystal and still carry more. H, B, C, N and O were made to travel only as interstitials. This sort missed its lab check, of activation energies in metals. Differences between guests in one metal were off by 0.41 eV, or 148% of their measured size. Differences between metals' self-diffusion were off by 0.50 eV, or 54% of their measured size. Most guests' measurements are of the triple product, which includes segregation, and were compared with the route's top over the guest in the perfect crystal. The median of three of our higher-energy boundaries stood for a polycrystal. Each was taken in its easiest direction, though a real polycrystal needs the harder ones too."}, {"for": ["Mn"], "about": "r²SCAN forms and saddles in the DFT code, from a learned potential's search, with the other methods as single points on those structures, scaled to their own lattices. They're at 0 K, with one defect in a small periodic cell. Each activation energy counts from the lowest state in its own cell, so a boundary that binds the mover can have a higher one than the crystal and still carry more. H, B, C, N and O were made to travel only as interstitials. This sort missed its lab check, of activation energies in metals. Differences between guests in one metal were off by 0.41 eV, or 148% of their measured size. Differences between metals' self-diffusion were off by 0.50 eV, or 54% of their measured size. Most guests' measurements are of the triple product, which includes segregation, and were compared with the route's top over the guest in the perfect crystal. The median of three of our higher-energy boundaries stood for a polycrystal. Each was taken in its easiest direction, though a real polycrystal needs the harder ones too."}], "members": [{"member": "H", "r²SCAN": 0.3, "PBEsol": 0.38, "RPBE": 0.28}, {"member": "B", "r²SCAN": 2.58, "PBEsol": 2.5, "RPBE": 2.37}, {"member": "C", "r²SCAN": 1.9, "PBEsol": 1.97, "RPBE": 1.72}, {"member": "N", "r²SCAN": 1.31, "PBEsol": 1.31, "RPBE": 1.19}, {"member": "O", "r²SCAN": 1.13, "PBEsol": 1.13, "RPBE": 0.97}, {"member": "F", "r²SCAN": 0.8, "PBEsol": 0.78, "RPBE": 0.75}, {"member": "Mg", "r²SCAN": 2.94, "PBEsol": 2.94, "RPBE": 2.78}, {"member": "Al", "r²SCAN": 2.51, "PBEsol": 2.45, "RPBE": 2.27}, {"member": "Si", "note": "For Si as an interstitial, or on a site beside an interstitial Mo atom, at the boundary: at its highest point along [001] the two sides have sheared by 0.4 Å, which one defect couldn't do to a wide boundary, so that barrier may depend on the cell's width.", "r²SCAN": 2.06, "PBEsol": 2.03, "RPBE": 1.82}, {"member": "P", "r²SCAN": 1.84, "PBEsol": 1.79, "RPBE": 1.65}, {"member": "S", "r²SCAN": 1.62, "PBEsol": 1.64, "RPBE": 1.48}, {"member": "Cl", "r²SCAN": 1.55, "PBEsol": 1.49, "RPBE": 1.47}, {"member": "Ti", "r²SCAN": 2.72, "PBEsol": 2.69, "RPBE": 2.57}, {"member": "Mn", "r²SCAN": 2.42, "PBEsol": 2.63, "RPBE": 2.35}, {"member": "Ni", "r²SCAN": 2.05, "PBEsol": 1.99, "RPBE": 1.89}, {"member": "Cu", "note": "For Cu as an interstitial, or on a site beside an interstitial Mo atom, at the boundary: at its highest point along [001] the two sides have sheared by 0.4 Å, which one defect couldn't do to a wide boundary, so that barrier may depend on the cell's width.", "r²SCAN": 2.27, "PBEsol": 2.19, "RPBE": 2.1}, {"member": "Zn", "r²SCAN": 2.44, "PBEsol": 2.41, "RPBE": 2.23}, {"member": "Nb", "r²SCAN": 3.14, "PBEsol": 3.08, "RPBE": 2.9}, {"member": "Mo's own atoms", "r²SCAN": 2.27, "PBEsol": 2.3, "RPBE": 2.13}, {"member": "Ru", "r²SCAN": 2.74, "PBEsol": 2.72, "RPBE": 2.52}, {"member": "Sn", "r²SCAN": 2.82, "PBEsol": 2.86, "RPBE": 2.6}, {"member": "Ta", "r²SCAN": 3.1, "PBEsol": 3.07, "RPBE": 2.9}, {"member": "W", "r²SCAN": 2.7, "PBEsol": 2.68, "RPBE": 2.5}, {"member": "Re", "note": "For Re as an interstitial, or on a site beside an interstitial Mo atom, at the boundary: its highest hop along [001] moves 4 atoms at once, by 7.3 Å in all, in a cell only 9.5 Å wide, so its barrier may depend on that width.", "r²SCAN": 2.63, "PBEsol": 2.62, "RPBE": 2.43}], "agreement": {"margin": 0.05, "PBEsol against r²SCAN": {"on_each_member's_sign": {"agree": 24, "disagree": 0}, "on_each_pair's_order": {"agree": 261, "disagree": 2, "too_close_to_tell": 13}, "mean_difference": -0.00792, "mean_absolute_difference_as_percent_of_the_mean_size": 2.1, "mean_absolute_difference_in_changes_between_members_as_percent_of_their_mean_size": 7.8}, "RPBE against r²SCAN": {"on_each_member's_sign": {"agree": 24, "disagree": 0}, "on_each_pair's_order": {"agree": 263, "disagree": 1, "too_close_to_tell": 12}, "mean_difference": -0.165, "mean_absolute_difference_as_percent_of_the_mean_size": 7.7, "mean_absolute_difference_in_changes_between_members_as_percent_of_their_mean_size": 8.3}}}, {"quantity": "segregation energy of the lowest state, in eV (negative where it's bound)", "methods_and_checks": [{"for": ["H", "B", "C", "N", "O", "F", "Mg", "Al", "Si", "P", "S", "Cl", "Ti", "Ni", "Cu", "Zn", "Nb", "Ru", "Sn", "Ta", "W", "Re"], "about": "r²SCAN forms and saddles in the DFT code, from a learned potential's search, with the other methods as single points on those structures, scaled to their own lattices. They're at 0 K, with one defect in a small periodic cell. Each activation energy counts from the lowest state in its own cell, so a boundary that binds the mover can have a higher one than the crystal and still carry more. H, B, C, N and O were made to travel only as interstitials. This sort missed its lab check, of activation energies in metals. Differences between guests in one metal were off by 0.41 eV, or 148% of their measured size. Differences between metals' self-diffusion were off by 0.50 eV, or 54% of their measured size. Most guests' measurements are of the triple product, which includes segregation, and were compared with the route's top over the guest in the perfect crystal. The median of three of our higher-energy boundaries stood for a polycrystal. Each was taken in its easiest direction, though a real polycrystal needs the harder ones too."}, {"for": ["Mn"], "about": "r²SCAN forms and saddles in the DFT code, from a learned potential's search, with the other methods as single points on those structures, scaled to their own lattices. They're at 0 K, with one defect in a small periodic cell. Each activation energy counts from the lowest state in its own cell, so a boundary that binds the mover can have a higher one than the crystal and still carry more. H, B, C, N and O were made to travel only as interstitials. This sort missed its lab check, of activation energies in metals. Differences between guests in one metal were off by 0.41 eV, or 148% of their measured size. Differences between metals' self-diffusion were off by 0.50 eV, or 54% of their measured size. Most guests' measurements are of the triple product, which includes segregation, and were compared with the route's top over the guest in the perfect crystal. The median of three of our higher-energy boundaries stood for a polycrystal. Each was taken in its easiest direction, though a real polycrystal needs the harder ones too."}], "members": [{"member": "H", "r²SCAN": -0.79, "PBEsol": -0.85, "RPBE": -0.77}, {"member": "B", "r²SCAN": -3.23, "PBEsol": -3.19, "RPBE": -2.95}, {"member": "C", "r²SCAN": -2.27, "PBEsol": -2.22, "RPBE": -2.02}, {"member": "N", "r²SCAN": -1.95, "PBEsol": -1.89, "RPBE": -1.78}, {"member": "O", "note": "For O as an interstitial, in the perfect crystal: its path is nearly flat, and in r²SCAN, PBEsol and RPBE the point that the search took for its top lies under its lowest form, so the energies count from that point, and the barrier is the size of their difference.", "r²SCAN": -2.29, "PBEsol": -2.24, "RPBE": -2.09}, {"member": "F", "r²SCAN": -2.38, "PBEsol": -2.21, "RPBE": -2.14}, {"member": "Mg", "r²SCAN": -0.36, "PBEsol": -0.31, "RPBE": -0.34}, {"member": "Al", "r²SCAN": -0.15, "PBEsol": -0.11, "RPBE": -0.13}, {"member": "Si", "note": "For Si as an interstitial, or on a site beside an interstitial Mo atom, at the boundary: at its highest point along [001] the two sides have sheared by 0.4 Å, which one defect couldn't do to a wide boundary, so that barrier may depend on the cell's width.", "r²SCAN": -0.63, "PBEsol": -0.52, "RPBE": -0.57}, {"member": "P", "r²SCAN": -1.87, "PBEsol": -1.6, "RPBE": -1.75}, {"member": "S", "r²SCAN": -2.52, "PBEsol": -2.2, "RPBE": -2.22}, {"member": "Cl", "r²SCAN": -2.04, "PBEsol": -1.7, "RPBE": -1.76}, {"member": "Ti", "r²SCAN": 0.09, "PBEsol": 0.11, "RPBE": 0.09}, {"member": "Mn", "r²SCAN": -0.41, "PBEsol": -0.66, "RPBE": -0.51}, {"member": "Ni", "r²SCAN": -1.28, "PBEsol": -1.17, "RPBE": -1.11}, {"member": "Cu", "note": "For Cu as an interstitial, or on a site beside an interstitial Mo atom, at the boundary: at its highest point along [001] the two sides have sheared by 0.4 Å, which one defect couldn't do to a wide boundary, so that barrier may depend on the cell's width.", "r²SCAN": -0.92, "PBEsol": -0.8, "RPBE": -0.77}, {"member": "Zn", "r²SCAN": -0.55, "PBEsol": -0.43, "RPBE": -0.42}, {"member": "Nb", "r²SCAN": -0.21, "PBEsol": -0.17, "RPBE": -0.17}, {"member": "Ru", "r²SCAN": -1.1, "PBEsol": -1.04, "RPBE": -1.02}, {"member": "Sn", "r²SCAN": -0.75, "PBEsol": -0.77, "RPBE": -0.78}, {"member": "Ta", "r²SCAN": -0.09, "PBEsol": -0.08, "RPBE": -0.08}, {"member": "W", "r²SCAN": 0.01, "PBEsol": 0.01, "RPBE": 0.01}, {"member": "Re", "note": "For Re as an interstitial, or on a site beside an interstitial Mo atom, at the boundary: its highest hop along [001] moves 4 atoms at once, by 7.3 Å in all, in a cell only 9.5 Å wide, so its barrier may depend on that width.", "r²SCAN": -0.31, "PBEsol": -0.31, "RPBE": -0.31}], "agreement": {"margin": 0.05, "PBEsol against r²SCAN": {"on_each_member's_sign": {"agree": 22, "disagree": 0, "too_close_to_tell": 1}, "on_each_pair's_order": {"agree": 238, "disagree": 3, "too_close_to_tell": 12}, "mean_difference": 0.0717, "mean_absolute_difference_as_percent_of_the_mean_size": 8.8, "mean_absolute_difference_in_changes_between_members_as_percent_of_their_mean_size": 11.7}, "RPBE against r²SCAN": {"on_each_member's_sign": {"agree": 22, "disagree": 0, "too_close_to_tell": 1}, "on_each_pair's_order": {"agree": 240, "disagree": 1, "too_close_to_tell": 12}, "mean_difference": 0.105, "mean_absolute_difference_as_percent_of_the_mean_size": 10.2, "mean_absolute_difference_in_changes_between_members_as_percent_of_their_mean_size": 11.9}}}, {"quantity": "activation energy in the easiest direction less the perfect crystal's, in eV", "methods_and_checks": [{"for": ["H", "B", "C", "N", "O", "F", "Mg", "Al", "Si", "P", "S", "Cl", "Ti", "Ni", "Cu", "Zn", "Nb", "Mo's own atoms", "Ru", "Sn", "Ta", "W", "Re"], "about": "r²SCAN forms and saddles in the DFT code, from a learned potential's search, with the other methods as single points on those structures, scaled to their own lattices. They're at 0 K, with one defect in a small periodic cell. Each activation energy counts from the lowest state in its own cell, so a boundary that binds the mover can have a higher one than the crystal and still carry more. H, B, C, N and O were made to travel only as interstitials. This sort missed its lab check, of activation energies in metals. Differences between guests in one metal were off by 0.41 eV, or 148% of their measured size. Differences between metals' self-diffusion were off by 0.50 eV, or 54% of their measured size. Most guests' measurements are of the triple product, which includes segregation, and were compared with the route's top over the guest in the perfect crystal. The median of three of our higher-energy boundaries stood for a polycrystal. Each was taken in its easiest direction, though a real polycrystal needs the harder ones too."}, {"for": ["Mn"], "about": "r²SCAN forms and saddles in the DFT code, from a learned potential's search, with the other methods as single points on those structures, scaled to their own lattices. They're at 0 K, with one defect in a small periodic cell. Each activation energy counts from the lowest state in its own cell, so a boundary that binds the mover can have a higher one than the crystal and still carry more. H, B, C, N and O were made to travel only as interstitials. This sort missed its lab check, of activation energies in metals. Differences between guests in one metal were off by 0.41 eV, or 148% of their measured size. Differences between metals' self-diffusion were off by 0.50 eV, or 54% of their measured size. Most guests' measurements are of the triple product, which includes segregation, and were compared with the route's top over the guest in the perfect crystal. The median of three of our higher-energy boundaries stood for a polycrystal. Each was taken in its easiest direction, though a real polycrystal needs the harder ones too."}], "members": [{"member": "H", "r²SCAN": 0.13, "PBEsol": 0.21, "RPBE": 0.12}, {"member": "B", "r²SCAN": 1.29, "PBEsol": 1.26, "RPBE": 1.17}, {"member": "C", "r²SCAN": 0.59, "PBEsol": 0.64, "RPBE": 0.48}, {"member": "N", "r²SCAN": 0.52, "PBEsol": 0.52, "RPBE": 0.51}, {"member": "O", "note": "For O as an interstitial, in the perfect crystal: its path is nearly flat, and in r²SCAN, PBEsol and RPBE the point that the search took for its top lies under its lowest form, so the energies count from that point, and the barrier is the size of their difference.", "r²SCAN": 1.11, "PBEsol": 1.06, "RPBE": 0.87}, {"member": "F", "r²SCAN": 0.23, "PBEsol": 0.13, "RPBE": 0.04}, {"member": "Mg", "r²SCAN": -1.37, "PBEsol": -1.21, "RPBE": -1.08}, {"member": "Al", "r²SCAN": -1.94, "PBEsol": -1.82, "RPBE": -1.71}, {"member": "Si", "note": "For Si as an interstitial, or on a site beside an interstitial Mo atom, at the boundary: at its highest point along [001] the two sides have sheared by 0.4 Å, which one defect couldn't do to a wide boundary, so that barrier may depend on the cell's width.", "r²SCAN": -2.18, "PBEsol": -2.04, "RPBE": -1.97}, {"member": "P", "r²SCAN": -2.2, "PBEsol": -2.11, "RPBE": -1.96}, {"member": "S", "r²SCAN": -1.27, "PBEsol": -1.48, "RPBE": -1.27}, {"member": "Cl", "r²SCAN": -1.52, "PBEsol": -1.67, "RPBE": -1.52}, {"member": "Ti", "r²SCAN": -1.83, "PBEsol": -1.69, "RPBE": -1.52}, {"member": "Mn", "r²SCAN": -1.94, "PBEsol": -1.39, "RPBE": -1.48}, {"member": "Ni", "r²SCAN": -1.99, "PBEsol": -1.88, "RPBE": -1.73}, {"member": "Cu", "note": "For Cu as an interstitial, or on a site beside an interstitial Mo atom, at the boundary: at its highest point along [001] the two sides have sheared by 0.4 Å, which one defect couldn't do to a wide boundary, so that barrier may depend on the cell's width.", "r²SCAN": -1.96, "PBEsol": -1.87, "RPBE": -1.71}, {"member": "Zn", "r²SCAN": -1.92, "PBEsol": -1.77, "RPBE": -1.68}, {"member": "Nb", "r²SCAN": -1.31, "PBEsol": -1.18, "RPBE": -1.08}, {"member": "Mo's own atoms", "r²SCAN": -2.14, "PBEsol": -1.93, "RPBE": -1.82}, {"member": "Ru", "r²SCAN": -1.18, "PBEsol": -1.04, "RPBE": -0.98}, {"member": "Sn", "r²SCAN": -1.34, "PBEsol": -1.13, "RPBE": -1.11}, {"member": "Ta", "r²SCAN": -1.38, "PBEsol": -1.23, "RPBE": -1.12}, {"member": "W", "r²SCAN": -2.01, "PBEsol": -1.79, "RPBE": -1.71}, {"member": "Re", "note": "For Re as an interstitial, or on a site beside an interstitial Mo atom, at the boundary: its highest hop along [001] moves 4 atoms at once, by 7.3 Å in all, in a cell only 9.5 Å wide, so its barrier may depend on that width.", "r²SCAN": -1.94, "PBEsol": -1.69, "RPBE": -1.61}], "agreement": {"margin": 0.05, "PBEsol against r²SCAN": {"on_each_member's_sign": {"agree": 24, "disagree": 0}, "on_each_pair's_order": {"agree": 238, "disagree": 7, "too_close_to_tell": 31}, "mean_difference": 0.102, "mean_absolute_difference_as_percent_of_the_mean_size": 10.0, "mean_absolute_difference_in_changes_between_members_as_percent_of_their_mean_size": 13.6}, "RPBE against r²SCAN": {"on_each_member's_sign": {"agree": 23, "disagree": 0, "too_close_to_tell": 1}, "on_each_pair's_order": {"agree": 240, "disagree": 4, "too_close_to_tell": 32}, "mean_difference": 0.153, "mean_absolute_difference_as_percent_of_the_mean_size": 14.3, "mean_absolute_difference_in_changes_between_members_as_percent_of_their_mean_size": 17.3}}}, {"quantity": "activation energy of that mover's dilute flux in the easiest direction less the perfect crystal's, in eV (with the segregation energy counted)", "methods_and_checks": [{"for": ["H", "B", "C", "N", "O", "F", "Mg", "Al", "Si", "P", "S", "Cl", "Ti", "Ni", "Cu", "Zn", "Nb", "Ru", "Sn", "Ta", "W", "Re"], "about": "r²SCAN forms and saddles in the DFT code, from a learned potential's search, with the other methods as single points on those structures, scaled to their own lattices. They're at 0 K, with one defect in a small periodic cell. Each activation energy counts from the lowest state in its own cell, so a boundary that binds the mover can have a higher one than the crystal and still carry more. H, B, C, N and O were made to travel only as interstitials. This sort missed its lab check, of activation energies in metals. Differences between guests in one metal were off by 0.41 eV, or 148% of their measured size. Differences between metals' self-diffusion were off by 0.50 eV, or 54% of their measured size. Most guests' measurements are of the triple product, which includes segregation, and were compared with the route's top over the guest in the perfect crystal. The median of three of our higher-energy boundaries stood for a polycrystal. Each was taken in its easiest direction, though a real polycrystal needs the harder ones too."}, {"for": ["Mn"], "about": "r²SCAN forms and saddles in the DFT code, from a learned potential's search, with the other methods as single points on those structures, scaled to their own lattices. They're at 0 K, with one defect in a small periodic cell. Each activation energy counts from the lowest state in its own cell, so a boundary that binds the mover can have a higher one than the crystal and still carry more. H, B, C, N and O were made to travel only as interstitials. This sort missed its lab check, of activation energies in metals. Differences between guests in one metal were off by 0.41 eV, or 148% of their measured size. Differences between metals' self-diffusion were off by 0.50 eV, or 54% of their measured size. Most guests' measurements are of the triple product, which includes segregation, and were compared with the route's top over the guest in the perfect crystal. The median of three of our higher-energy boundaries stood for a polycrystal. Each was taken in its easiest direction, though a real polycrystal needs the harder ones too."}], "members": [{"member": "H", "r²SCAN": -0.66, "PBEsol": -0.64, "RPBE": -0.64}, {"member": "B", "r²SCAN": -1.94, "PBEsol": -1.93, "RPBE": -1.79}, {"member": "C", "r²SCAN": -1.68, "PBEsol": -1.59, "RPBE": -1.54}, {"member": "N", "r²SCAN": -1.43, "PBEsol": -1.38, "RPBE": -1.28}, {"member": "O", "note": "For O as an interstitial, in the perfect crystal: its path is nearly flat, and in r²SCAN, PBEsol and RPBE the point that the search took for its top lies under its lowest form, so the energies count from that point, and the barrier is the size of their difference.", "r²SCAN": -1.18, "PBEsol": -1.18, "RPBE": -1.22}, {"member": "F", "r²SCAN": -2.14, "PBEsol": -2.08, "RPBE": -2.11}, {"member": "Mg", "r²SCAN": -1.73, "PBEsol": -1.52, "RPBE": -1.42}, {"member": "Al", "r²SCAN": -2.09, "PBEsol": -1.93, "RPBE": -1.85}, {"member": "Si", "note": "For Si as an interstitial, or on a site beside an interstitial Mo atom, at the boundary: at its highest point along [001] the two sides have sheared by 0.4 Å, which one defect couldn't do to a wide boundary, so that barrier may depend on the cell's width.", "r²SCAN": -2.81, "PBEsol": -2.56, "RPBE": -2.54}, {"member": "P", "r²SCAN": -4.08, "PBEsol": -3.71, "RPBE": -3.71}, {"member": "S", "r²SCAN": -3.79, "PBEsol": -3.68, "RPBE": -3.49}, {"member": "Cl", "r²SCAN": -3.56, "PBEsol": -3.37, "RPBE": -3.29}, {"member": "Ti", "r²SCAN": -1.75, "PBEsol": -1.58, "RPBE": -1.43}, {"member": "Mn", "r²SCAN": -2.35, "PBEsol": -2.05, "RPBE": -1.99}, {"member": "Ni", "r²SCAN": -3.27, "PBEsol": -3.04, "RPBE": -2.84}, {"member": "Cu", "note": "For Cu as an interstitial, or on a site beside an interstitial Mo atom, at the boundary: at its highest point along [001] the two sides have sheared by 0.4 Å, which one defect couldn't do to a wide boundary, so that barrier may depend on the cell's width.", "r²SCAN": -2.88, "PBEsol": -2.66, "RPBE": -2.48}, {"member": "Zn", "r²SCAN": -2.46, "PBEsol": -2.19, "RPBE": -2.11}, {"member": "Nb", "r²SCAN": -1.51, "PBEsol": -1.35, "RPBE": -1.25}, {"member": "Ru", "r²SCAN": -2.29, "PBEsol": -2.07, "RPBE": -2.01}, {"member": "Sn", "r²SCAN": -2.09, "PBEsol": -1.9, "RPBE": -1.9}, {"member": "Ta", "r²SCAN": -1.47, "PBEsol": -1.31, "RPBE": -1.2}, {"member": "W", "r²SCAN": -2.0, "PBEsol": -1.79, "RPBE": -1.7}, {"member": "Re", "note": "For Re as an interstitial, or on a site beside an interstitial Mo atom, at the boundary: its highest hop along [001] moves 4 atoms at once, by 7.3 Å in all, in a cell only 9.5 Å wide, so its barrier may depend on that width.", "r²SCAN": -2.25, "PBEsol": -2.01, "RPBE": -1.93}], "agreement": {"margin": 0.05, "PBEsol against r²SCAN": {"on_each_member's_sign": {"agree": 23, "disagree": 0}, "on_each_pair's_order": {"agree": 234, "disagree": 2, "too_close_to_tell": 17}, "mean_difference": 0.169, "mean_absolute_difference_as_percent_of_the_mean_size": 7.6, "mean_absolute_difference_in_changes_between_members_as_percent_of_their_mean_size": 11.5}, "RPBE against r²SCAN": {"on_each_member's_sign": {"agree": 23, "disagree": 0}, "on_each_pair's_order": {"agree": 233, "disagree": 6, "too_close_to_tell": 14}, "mean_difference": 0.247, "mean_absolute_difference_as_percent_of_the_mean_size": 11.2, "mean_absolute_difference_in_changes_between_members_as_percent_of_their_mean_size": 14.3}}}]}